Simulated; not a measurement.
{"formula": "Fr2KYF6", "space_group": "Fm-3m", "property": "orbital make-up of the electronic states", "method": {"name": "r²SCAN, with Löwdin's projections of the states", "program": "our DFT code", "known_error": "In our tests on 61 crystals, our DFT code and VASP agreed within 0.05 eV on a centre and 1 point on a share nine times in ten, but another choice of orbitals often changes a share by 10 to 60% of itself, and typically moves a centre by 0.1 eV, or by 0.3 for an early metal's d and 0.7 for a metal's p."}, "notes": ["Our DFT code projects the states on free atoms' orbitals, made orthogonal by Löwdin's method, and our own script averages over energy, so counts and shares are approximate.", "A shell's centre is the mean energy of the middle 80% of its filled states, over all its element's atoms, and its marks are the means around their 10% and 90% points. Its count includes its share of the bonds, so a formally empty shell has one too.", "What a shell has below the lowest energy that is counted, as in the 2s bands of N, O and F, is left out, so its count can be short.", "Energies are from the valence-band top, and states are counted down to −12 eV, or −17 for K 3p. A shell may have gaps between its marks, so its centre is a mean and needn't be a level. Weight in a distant band can pull a mark far out, and the centre too.", "The shares of the highest filled and the lowest empty state are means over any states that are degenerate with them. Those within 0.3 eV can differ, since a flatter band nearby can outweigh that state.", "The d shell of Y is wide enough to take in part of the neighbours' states, so its weight in the filled states can be too high.", "The values leave out spin–orbit coupling.", "The remaining notes are on the crystal's structure and ground state.", "Nearly all the compounds of Fr from which the hull is built are copies of like elements' compounds, so a missing competing phase is likelier than usual.", "The gap of a halide in r²SCAN is typically 25 to 35% too narrow, by our tests.", "With spin–orbit coupling a gap in r²SCAN is usually too narrow, so it needn't be nearer the real one than the gap without."], "caution": "Some of these results are doubtful; see the notes after them.", "structure": {"cell": {"a": 9.506}, "sites": [["Fr", "8c", 0.25, 0.25, 0.25], ["K", "4a", 0, 0, 0], ["Y", "4b", 0.5, 0.5, 0.5], ["F", "24e", 0.2716, 0, 0]], "relaxed_in": "r²SCAN", "starting_structure": "a guess, made by putting other elements into another crystal's structure, with its cell estimated from like compounds, by learned potentials and a fit to DFT's volumes"}, "values": {"filled_shells": {"K 3p": {"electrons_per_atom": 6.0, "centre_eV": -8.8, "lower_mark_eV": -8.8, "upper_mark_eV": -8.8}, "Y 4d": {"electrons_per_atom": 1.0, "centre_eV": -1.21, "lower_mark_eV": -3.0, "upper_mark_eV": -0.7}, "F 2p": {"electrons_per_atom": 5.7, "centre_eV": -0.49, "lower_mark_eV": -1.3, "upper_mark_eV": -0.1}}, "shares_within_0.3_eV_of_the_valence_band_top_percent": {"F 2p": 96, "the rest": 4}, "shares_within_0.3_eV_of_the_conduction_band_bottom_percent": {"F 2p": 1, "the rest": 99}, "shares_of_the_highest_filled_state_percent": {"F 2p": 100}, "shares_of_the_lowest_empty_state_percent": {"the rest": 100}}, "ground_state": {"method": "r²SCAN", "program": "our DFT code", "energy_above_hull_meV_per_atom": 0, "magnetic_order": "none"}, "notes_on_the_results": {"notes": ["The highest energy at which K 3p holds most of the states is −8.78 eV, and the next band begins 4.90 eV above that.", "The rest of the states lies in shells that aren't named, such as most elements' outer s, or in no orbital, as between the atoms. At the conduction-band bottom it is so large that the named shells are a poor description. Most metals' empty p shells aren't projected on, so their neighbours' counts and shares take in part of that weight."]}, "run_times": {"this_property": ["Our DFT code, r²SCAN single point with density of states (10 atoms, 5×5×5 k-mesh, 10×10×10 k-mesh for the density of states): 15 s on 16 vCPUs (Intel Xeon)."]}}